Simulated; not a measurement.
{"formula": "CaAlCmO4", "space_group": "I4mm", "property": "Bader charges", "method": {"name": "r²SCAN, with Bader's analysis of the density", "program": "our DFT code", "known_error": "In our tests on over 100 crystals, our DFT code's and VASP's mean charges of an element differed by 0.01 e in the median, and by about 0.3 e at most, in perchlorates, where our DFT code's match a calculation with all the electrons."}, "notes": ["Sites are numbered by element in the order of the structure's list, and are given only where an element's atoms differ by 0.05 e or more.", "A Bader charge is not an oxidation state: in a salt it's usually smaller, and in an alloy it also counts how the atoms share the space.", "Our own script averages the atoms' charges, and gives any maximum of the density on a bond between two like atoms of a non-metal or metalloid to those atoms.", "The values leave out spin–orbit coupling.", "The remaining notes are on the crystal's structure and ground state.", "Nearly all the compounds of Cm from which the hull is built are copies of like elements' compounds, so a missing competing phase is likelier than usual.", "The gap in r²SCAN is typically 20 to 30% too narrow, by our tests.", "With spin–orbit coupling a gap in r²SCAN is usually too narrow, so it needn't be nearer the real one than the gap without.", "r²SCAN can choose the wrong magnetic order, or give one to a crystal that really has none."], "structure": {"cell": {"a": 3.673, "c": 12.073}, "sites": [["Ca", "2a", 0, 0, 0], ["Al", "2a", 0, 0, 0.3659], ["Cm", "2a", 0, 0, 0.715], ["O", "2a", 0, 0, 0.1898], ["O", "2a", 0, 0, 0.5235], ["O", "4b", 0, 0.5, 0.3548]], "relaxed_in": "r²SCAN", "starting_structure": "a guess, made by putting other elements into another crystal's structure, with its cell estimated from like compounds, by learned potentials and a fit to DFT's volumes"}, "values": {"mean_charges_e": {"Ca": 1.58, "Al": 2.59, "Cm": 2.07, "O": -1.56}, "charges_of_unlike_sites_e": {"O1": -1.49, "O2": -1.55, "O3": -1.6}, "mean_basin_volumes_Å3": {"Ca": 11.4, "Al": 3.0, "Cm": 16.3, "O": 12.7}}, "ground_state": {"method": "r²SCAN", "program": "our DFT code", "energy_above_hull_meV_per_atom": 0, "magnetic_order": "antiferromagnetic"}, "run_times": {"this_property": ["Our DFT code, r²SCAN single point with Bader charges (14 atoms, 256 k-points, spin-polarised): 13 s on 16 vCPUs (Intel Xeon)."]}}